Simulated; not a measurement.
{"formula": "Y7Pt5In6Ge3", "space_group": "P-6", "property": "Bader charges", "method": {"name": "r²SCAN, with Bader's analysis of the density", "program": "our DFT code", "known_error": "In our tests on over 100 crystals, our DFT code's and VASP's mean charges of an element differed by 0.01 e in the median, and by about 0.3 e at most, in perchlorates, where our DFT code's match a calculation with all the electrons."}, "notes": ["Sites are numbered by element in the order of the structure's list, and are given only where an element's atoms differ by 0.05 e or more.", "A Bader charge is not an oxidation state: in a salt it's usually smaller, and in an alloy it also counts how the atoms share the space.", "Our own script averages the atoms' charges, and gives any maximum of the density on a bond between two like atoms of a non-metal or metalloid to those atoms.", "Electrons between the atoms, as in an electride, count as an atom's unless the density has a maximum there.", "The values leave out spin–orbit coupling."], "values": {"mean_charges_e": {"Y": 1.72, "Pt": -1.72, "In": -0.12, "Ge": -0.91}, "charges_of_unlike_sites_e": {"Y1": 1.82, "Y2": 1.69, "Y3": 1.7, "Pt1": -1.6, "Pt2": -1.63, "Pt3": -1.78, "In1": -0.17, "In2": -0.06}, "mean_basin_volumes_Å3": {"Y": 16.0, "Pt": 26.9, "In": 24.8, "Ge": 22.9}}, "structure": {"cell": {"a": 11.524, "c": 4.038}, "sites": [["Y", "1a", 0, 0, 0], ["Y", "3j", 0.0842, 0.3771, 0], ["Y", "3j", 0.3787, 0.2851, 0], ["Pt", "1c", "1/3", "2/3", 0], ["Pt", "1e", "2/3", "1/3", 0], ["Pt", "3k", 0.2489, 0.0768, 0.5], ["In", "3k", 0.1505, 0.6357, 0.5], ["In", "3k", 0.5148, 0.1509, 0.5], ["Ge", "3k", 0.0737, 0.8347, 0.5]], "relaxed_in": "r²SCAN", "starting_structure": "a guess, made by putting other elements into another crystal's structure, and relaxing or resizing it with learned potentials"}, "ground_state": {"method": "r²SCAN", "program": "our DFT code", "energy_above_hull_meV_per_atom": 0, "magnetic_order": "none"}, "run_times": {"this_property": ["Our DFT code, r²SCAN single point with Bader charges (21 atoms, 300 k-points): 23 s on 16 vCPUs (AMD EPYC)."]}}